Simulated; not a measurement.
{"material": "P2₁3 RuSi(110) on R-3m RbDyS₂(10-11)", "family": "junctions of semiconductors and insulators", "design": {"substrate": "RbDyS2", "film": "RuSi", "fit": 1}, "method": "One abrupt interface between two stoichiometric slabs in vacuum, at 0 K, with the film strained to the substrate. Each crystal was relaxed beforehand in r²SCAN+rVV10 in VASP. The learned potential PET-MAD ranked its faces and endings, and with D3 chose the arrangement, and but for a ferromagnet set the film's thinning and inner displacements and each slab's far face, which DFT holds as they are. r²SCAN+rVV10 in our DFT code (PAW, 480 eV, dipole correction) relaxed up to 6 Å on each side of the interface, and the same atoms of each slab alone, for up to three pairs of endings. The values are those of the pair with the highest work of separation less what its two cuts cost in the potential. Band edges are those of the unstrained bulk crystals in HSE06, plus any spin–orbit shift from r²SCAN in VASP, lined up by the atoms' potentials in each slab's middle, and followed to the interface along any field there.", "check_against_measurements": {"summary": "The valence offsets were compared with published measurements on 103 pairs, whatever face was measured, and the conduction offsets on 40, many of them derived from measured gaps. They were 0.91 and 0.93 eV off (root mean square). Half of the valence offsets were within 0.38 eV, but 19 missed by over 1 eV, and the worst by 3.9 eV. Sorted afterwards, those with a face that is said to be made neutral by a partly filled plane, or with a warning of a field, did no better than predicting no change, and those with a gap of over 6 eV were about 1.2 eV off. The work and the dipole are unchecked. About a fifth of the library was added after this comparison: most of its magnets, ordered alloys and semimetals, every crystal of over 24 atoms, and those with Pr, Nd or a noble gas.", "properties": {"valence offset": {"bar": "missed, with a mean error in a change of 0.92 eV, against a bar of 0.35 and 1.76 for predicting no change", "least_change_taken_as_resolved": "0.95 eV"}, "conduction offset": {"bar": "missed, with a mean error in a change of 0.70 eV, against a bar of 0.35 and 1.42 for predicting no change", "least_change_taken_as_resolved": "0.95 eV"}}}, "warnings": ["RbDyS₂'s bare levels, and so the dipole, are those of its partly filled plane, and may be far from a real surface's.", "The 4f electrons of Dy are held in the core, as for a trivalent atom.", "Nothing tests whether the two crystals would react, or whether this interface could be grown. Other faces, endings or oxygen contents can give very different values."], "caution": "Some of these results are doubtful; see the notes after them.", "substrate": {"formula": "RbDyS2", "space_group": "R-3m", "lattice_lengths_A": [4.041, 4.041, 22.827], "face": "(10-11)", "cells_in_the_ending": 2, "outer_planes_before_relaxing": "Rb, S₂ at 0.8 Å, Dy₂ at 1.7 Å, S₂ at 2.7 Å", "hse06_gap_eV": 3.14, "spin_orbit_coupling_included": true, "bare_ionisation_energy_eV": 4.77, "bare_electron_affinity_eV": 1.64}, "film": {"formula": "RuSi", "space_group": "P2_13", "lattice_lengths_A": [4.701, 4.701, 4.701], "face": "(110)", "cells_in_the_ending": 1, "outer_planes_before_relaxing": "Si, RuSi at 0.6 Å, Ru₂ at 1.4 Å, RuSi at 2.2 Å", "hse06_gap_eV": 0.7, "spin_orbit_coupling_included": true, "bare_ionisation_energy_eV": 5.55, "bare_electron_affinity_eV": 4.85}, "fit": "2 cells of RuSi(110) on 2 of RbDyS₂(10-11), with [1-1-1] along [01-1-1], in 62.2 Å² and 160 atoms; the film is strained by +4.3% and −4.5% in the plane and −0.4% along its normal", "values": {"valence_offset_eV": 2.05, "conduction_offset_eV": -0.4, "work_of_separation_J_per_m2": 1.03, "shortest_distance_across_A": 2.16, "interface_dipole_eV": 2.82, "alignment": "straddling (type I), with the lower conduction edge in RuSi and the higher valence edge in RuSi"}, "standard_errors": {}, "definitions": {"valence_offset_eV": "The film's valence edge less the substrate's.", "conduction_offset_eV": "The film's conduction edge less the substrate's.", "work_of_separation_J_per_m2": "The energy to part the interface into two relaxed slabs, with the film still strained.", "shortest_distance_across_A": "The shortest distance between an atom of the substrate and one of the film.", "interface_dipole_eV": "How far joining raises the film's levels against the substrate's, from where a common vacuum level puts them."}, "search": ["the learned potential PET-MAD, with D3's dispersion, relaxed 32 placings, and has a work of separation of 1.11 J/m² for this one", "RbDyS₂(10-11) is made neutral by a partly filled outer plane, and ends, before relaxing and in 2 cells of its face, in Rb, S₂ at 0.8 Å, Dy₂ at 1.7 Å, S₂ at 2.7 Å", "RuSi ends, before relaxing and in one cell of its face, in Si, RuSi at 0.6 Å, Ru₂ at 1.4 Å, RuSi at 2.2 Å", "the potential has no spin, and was given Y in place of Dy"], "other_endings": [], "bonding": "shortest distance across 2.16 Å (Si–S, the film's atom first); contacts within 1.17 times their covalent radii and 0.7 Å of both atoms' shortest: Si–S 3.2 per nm² at 2.16–2.46 Å, Ru–S 4.8 per nm² at 2.43–2.55 Å, Si–Dy 4.8 per nm² at 2.87–3.53 Å, Ru–Rb 1.6 per nm² at 3.01 Å, Ru–Dy 3.2 per nm² at 3.40–3.44 Å, Si–Rb 1.6 per nm² at 3.46 Å", "structure": {"cell_A": [[-2.021, 7.698, 0.0], [-8.083, 0.0, 0.0], [0.0, 0.0, 57.6]], "symbols": "Rb S S Dy Dy S S Rb Rb S S Dy Dy S S Rb Rb S S Dy Dy S S Rb Rb S S Dy Dy S S Rb Rb S S Dy Dy S S Rb Rb S S Dy Dy S S Rb Si Ru Si Ru Ru Ru Si Si Si Ru Si Ru Ru Ru Si Si Si Ru Si Ru Ru Ru Si Si Si Ru Si Ru Ru Ru Si Si Si Ru Si Ru Ru Ru Si Si Si Ru Si Ru Ru Ru Si Si Si Ru Si Ru Ru Ru Si Si Si Ru Si Ru Ru Ru Si Si Si Ru Si Ru Ru Ru Si Si Si Ru Si Ru Ru Ru Si Si Si Ru Si Ru Ru Ru Si Si Si Ru Si Ru Ru Ru Si Si Si Ru Si Ru Ru Ru Si Si Si Ru Si Ru Ru Ru Si Si", "substrate_atoms": 48, "positions_from_the_learned_potential_A": [[-6.09, 4.83, 6.85], [-4.07, 7.06, 7.89], [-8.05, 7.11, 7.86], [-8.1, 0.69, 8.96], [-4.03, 0.75, 9.0], [-6.08, 2.53, 9.68], [-2.0, 2.47, 9.74], [-3.99, 4.96, 10.42], [-8.13, 4.97, 10.4], [-2.01, 7.47, 11.44], [-6.07, 7.47, 11.45], [-6.06, 1.49, 12.29], [-2.02, 1.47, 12.3], [-4.04, 3.09, 13.23], [-8.08, 3.09, 13.23], [-2.02, 5.58, 14.03], [-6.06, 5.58, 14.03], [-6.06, 0.36, 14.83], [-2.02, 0.36, 14.83], [-4.04, 1.99, 15.76], [-8.08, 1.99, 15.76], [-2.02, 3.62, 16.69], [-6.06, 3.62, 16.69], [-8.08, 6.11, 17.49], [-4.04, 6.11, 17.49], [-4.04, 0.89, 18.29], [-8.08, 0.89, 18.29], [-2.02, 2.52, 19.22], [-6.06, 2.52, 19.22], [-8.08, 4.15, 20.15], [-4.04, 4.15, 20.15], [-6.06, 6.64, 20.95], [-2.02, 6.64, 20.95], [-2.02, 1.42, 21.74], [-6.06, 1.42, 21.74], [-8.1, 3.06, 22.68], [-4.03, 3.06, 22.68], [-6.08, 4.62, 23.84], [-2.0, 4.58, 23.66], [-3.95, 7.08, 24.08], [-8.29, 7.0, 24.67], [-8.22, 1.79, 25.13], [-3.96, 1.92, 25.13], [-6.18, 3.05, 26.15], [-1.98, 3.29, 26.46], [-2.79, 5.83, 26.79], [-7.76, 4.75, 27.51], [-5.71, 7.12, 26.81], [-7.2, 1.42, 50.75], [-5.28, 3.02, 50.2], [-4.63, 0.73, 50.1], [-2.64, 2.33, 49.5], [-7.94, 3.24, 49.32], [-6.62, 0.88, 48.54], [-0.99, 0.9, 48.69], [-4.48, 2.54, 48.0], [-1.65, 3.45, 47.59], [-7.74, 4.87, 46.92], [-7.24, 2.57, 46.97], [-8.08, 0.41, 46.17], [-5.37, 1.42, 46.08], [-1.09, 2.85, 45.35], [-8.51, 6.64, 45.27], [-6.96, 4.46, 44.7], [-7.21, 1.59, 44.27], [-5.21, 2.92, 43.62], [-4.68, 0.63, 43.68], [-7.57, 6.18, 42.87], [-7.89, 3.35, 42.78], [-6.65, 0.93, 42.04], [-0.93, 0.87, 41.96], [-4.43, 2.54, 41.39], [-6.7, 7.36, 40.96], [-7.74, 4.84, 40.31], [-7.21, 2.55, 40.37], [-8.07, 0.41, 39.56], [-5.36, 1.43, 39.47], [-1.09, 2.85, 38.72], [-8.51, 6.64, 38.65], [-6.96, 4.46, 38.08], [-7.21, 1.59, 37.65], [-5.21, 2.92, 37.0], [-4.68, 0.63, 37.06], [-7.57, 6.18, 36.25], [-7.89, 3.35, 36.16], [-6.65, 0.93, 35.41], [-0.93, 0.87, 35.34], [-4.43, 2.54, 34.77], [-6.7, 7.36, 34.34], [-7.74, 4.84, 33.69], [-7.21, 2.55, 33.75], [-8.07, 0.4, 32.95], [-5.37, 1.42, 32.87], [-1.05, 2.86, 32.09], [-8.51, 6.62, 32.03], [-7.01, 4.44, 31.49], [-7.17, 1.58, 31.05], [-5.19, 2.96, 30.53], [-4.65, 0.6, 30.33], [-7.62, 6.14, 29.57], [-7.85, 3.34, 29.51], [-6.47, 1.05, 28.78], [-0.79, 1.04, 28.92], [-4.45, 2.42, 28.36], [-4.17, 5.27, 50.75], [-2.25, 6.87, 50.2], [-1.6, 4.58, 50.1], [-7.69, 6.18, 49.5], [-4.91, 7.09, 49.32], [-3.59, 4.73, 48.54], [-6.04, 4.75, 48.69], [-9.53, 6.39, 48.0], [-6.7, 7.3, 47.59], [-2.69, 1.02, 46.92], [-4.21, 6.42, 46.97], [-5.05, 4.26, 46.17], [-2.34, 5.27, 46.08], [-6.14, 6.7, 45.35], [-3.46, 2.79, 45.27], [-1.9, 0.61, 44.7], [-4.18, 5.44, 44.27], [-2.18, 6.77, 43.62], [-1.65, 4.48, 43.68], [-2.52, 2.34, 42.87], [-4.86, 7.2, 42.78], [-3.62, 4.78, 42.04], [-5.99, 4.72, 41.96], [-9.48, 6.38, 41.39], [-1.65, 3.51, 40.96], [-2.69, 1.0, 40.31], [-4.18, 6.4, 40.37], [-5.04, 4.26, 39.56], [-2.33, 5.28, 39.47], [-6.14, 6.7, 38.72], [-3.46, 2.79, 38.65], [-1.9, 0.61, 38.08], [-4.18, 5.44, 37.65], [-2.18, 6.77, 37.0], [-1.65, 4.48, 37.06], [-2.52, 2.34, 36.25], [-4.86, 7.2, 36.16], [-3.62, 4.78, 35.41], [-5.99, 4.72, 35.34], [-9.48, 6.38, 34.77], [-1.65, 3.51, 34.34], [-2.69, 1.0, 33.69], [-4.18, 6.4, 33.75], [-5.04, 4.26, 32.99], [-2.33, 5.26, 32.85], [-6.18, 6.69, 32.08], [-3.42, 2.77, 32.09], [-1.89, 0.64, 31.46], [-4.09, 5.4, 31.09], [-2.16, 6.79, 30.39], [-1.67, 4.44, 30.33], [-2.53, 2.3, 29.64], [-4.78, 7.12, 29.66], [-3.62, 4.72, 28.73], [-5.82, 4.81, 29.15], [-9.49, 6.76, 28.17]], "relaxed_positions_A": [[-6.09, 4.83, 6.85], [-4.07, 7.06, 7.89], [-8.05, 7.11, 7.86], [-8.1, 0.69, 8.96], [-4.03, 0.75, 9.0], [-6.08, 2.53, 9.68], [-2.0, 2.47, 9.74], [-3.99, 4.96, 10.42], [-8.13, 4.97, 10.4], [-2.01, 7.47, 11.44], [-6.07, 7.47, 11.45], [-6.06, 1.49, 12.29], [-2.02, 1.47, 12.3], [-4.04, 3.09, 13.23], [-8.08, 3.09, 13.23], [-2.02, 5.58, 14.03], [-6.06, 5.58, 14.03], [-6.06, 0.36, 14.83], [-2.02, 0.36, 14.83], [-4.04, 1.99, 15.76], [-8.08, 1.99, 15.76], [-2.02, 3.62, 16.69], [-6.06, 3.62, 16.69], [-8.08, 6.11, 17.49], [-4.04, 6.11, 17.49], [-4.04, 0.89, 18.29], [-8.08, 0.89, 18.29], [-2.02, 2.52, 19.22], [-6.06, 2.52, 19.22], [-8.08, 4.15, 20.15], [-4.04, 4.15, 20.15], [-6.06, 6.64, 20.95], [-2.02, 6.64, 20.95], [-2.02, 1.42, 21.74], [-6.06, 1.42, 21.74], [-8.1, 3.06, 22.68], [-4.03, 3.07, 22.67], [-6.07, 4.63, 23.82], [-2.0, 4.58, 23.64], [-3.95, 7.11, 24.09], [-8.3, 7.0, 24.65], [-8.19, 1.82, 25.15], [-3.96, 1.91, 25.09], [-6.15, 3.09, 26.13], [-2.0, 3.27, 26.47], [-2.8, 5.81, 26.79], [-7.81, 4.73, 27.53], [-5.75, 7.1, 26.8], [-7.18, 1.4, 50.77], [-5.26, 3.0, 50.22], [-4.61, 0.71, 50.12], [-2.62, 2.31, 49.53], [-7.92, 3.22, 49.34], [-6.61, 0.86, 48.57], [-0.98, 0.88, 48.72], [-4.47, 2.52, 48.02], [-1.63, 3.43, 47.62], [-7.72, 4.85, 46.94], [-7.22, 2.55, 47.0], [-8.07, 0.39, 46.19], [-5.36, 1.4, 46.1], [-1.08, 2.83, 45.37], [-8.5, 6.62, 45.3], [-6.94, 4.44, 44.72], [-7.19, 1.57, 44.29], [-5.2, 2.9, 43.64], [-4.67, 0.61, 43.71], [-7.55, 6.16, 42.89], [-7.87, 3.33, 42.81], [-6.63, 0.91, 42.06], [-0.92, 0.85, 41.99], [-4.41, 2.52, 41.41], [-6.69, 7.34, 40.98], [-7.72, 4.82, 40.33], [-7.19, 2.53, 40.39], [-8.06, 0.39, 39.58], [-5.35, 1.41, 39.5], [-1.08, 2.83, 38.75], [-8.5, 6.62, 38.67], [-6.94, 4.44, 38.1], [-7.19, 1.57, 37.67], [-5.2, 2.9, 37.02], [-4.67, 0.61, 37.08], [-7.55, 6.16, 36.27], [-7.87, 3.33, 36.18], [-6.63, 0.91, 35.44], [-0.92, 0.85, 35.36], [-4.41, 2.52, 34.79], [-6.69, 7.34, 34.36], [-7.72, 4.82, 33.71], [-7.19, 2.53, 33.77], [-8.07, 0.39, 32.96], [-5.35, 1.4, 32.92], [-1.07, 2.84, 32.12], [-8.5, 6.6, 32.04], [-6.96, 4.45, 31.49], [-7.17, 1.57, 31.07], [-5.19, 2.91, 30.55], [-4.61, 0.57, 30.35], [-7.59, 6.13, 29.65], [-7.84, 3.33, 29.57], [-6.52, 1.01, 28.84], [-0.82, 0.99, 28.9], [-4.49, 2.39, 28.36], [-4.15, 5.25, 50.77], [-2.23, 6.85, 50.22], [-1.58, 4.56, 50.12], [-7.67, 6.16, 49.53], [-4.89, 7.07, 49.34], [-3.57, 4.71, 48.57], [-6.03, 4.73, 48.72], [-9.52, 6.37, 48.02], [-6.69, 7.28, 47.62], [-2.67, 1.0, 46.94], [-4.19, 6.4, 47.0], [-5.04, 4.24, 46.19], [-2.33, 5.25, 46.1], [-6.13, 6.68, 45.37], [-3.44, 2.77, 45.3], [-1.89, 0.59, 44.72], [-4.16, 5.42, 44.29], [-2.17, 6.75, 43.64], [-1.64, 4.46, 43.71], [-2.5, 2.32, 42.89], [-4.84, 7.18, 42.81], [-3.6, 4.76, 42.06], [-5.97, 4.7, 41.99], [-9.47, 6.36, 41.41], [-1.64, 3.49, 40.98], [-2.67, 0.98, 40.33], [-4.16, 6.38, 40.39], [-5.03, 4.24, 39.58], [-2.32, 5.26, 39.5], [-6.13, 6.68, 38.75], [-3.44, 2.77, 38.67], [-1.89, 0.59, 38.1], [-4.16, 5.42, 37.67], [-2.17, 6.75, 37.02], [-1.64, 4.46, 37.08], [-2.5, 2.32, 36.27], [-4.84, 7.18, 36.18], [-3.6, 4.76, 35.44], [-5.97, 4.7, 35.36], [-9.47, 6.36, 34.79], [-1.64, 3.49, 34.36], [-2.67, 0.98, 33.71], [-4.16, 6.38, 33.77], [-5.03, 4.26, 33.0], [-2.31, 5.24, 32.88], [-6.15, 6.69, 32.13], [-3.44, 2.75, 32.11], [-1.88, 0.6, 31.47], [-4.12, 5.37, 31.07], [-2.13, 6.72, 30.42], [-1.68, 4.4, 30.34], [-2.54, 2.26, 29.67], [-4.77, 7.1, 29.65], [-3.68, 4.67, 28.75], [-5.88, 4.73, 29.06], [-9.51, 6.73, 28.19]], "largest_force_eV_per_A": 0.043}, "notes_on_the_results": {"known_limit": "The crystals have begun to react or mix, which the values include, where atoms have lost at least half of their shortest bonds to their own crystal and are bonded to the other: 1 S of RbDyS₂ (from Dy to Si). Where our DFT code holds a lanthanide's 4f shell in the core, it uses pslibrary's PAW files with an added f projector. That projector was set by agreement with VASP, so a repeat in VASP isn't wholly independent.", "warnings": ["Alone, the slab of RuSi has states deep in its gap, as a face that isn't fully reconstructed does. Its bare levels, the dipole and the work may therefore be far from a real surface's.", "The joined cell has next to no gap in r²SCAN, so the offsets depend on how the states there are filled.", "The interface has rearranged, moving an atom of S in RbDyS₂ by 1.4 Å. The work includes that, and another search could end elsewhere."]}, "run_times": ["structure search with the learned potential PET-MAD and D3 (160 atoms): 358 s on 16 vCPUs (AMD EPYC).", "r²SCAN+rVV10 potentials and edges of a bulk crystal in our DFT code, 2 runs (4 to 8 atoms): 4 to 6 s each on 16 vCPUs (AMD EPYC).", "HSE06 band edges of a bulk crystal in our DFT code (4 atoms): 16 s on 16 vCPUs (AMD EPYC).", "HSE06 band edges of a bulk crystal in our DFT code (8 atoms): 9 s on 16 vCPUs (AMD EPYC).", "r²SCAN+rVV10 relaxation of a slab in our DFT code, 3 runs (48 to 160 atoms): 31 to 335 s each on 16 vCPUs (AMD EPYC, Intel Xeon).", "r²SCAN+rVV10 single point of a slab in our DFT code, 3 runs (48 to 160 atoms): 66 to 312 s each on 16 vCPUs (AMD EPYC)."]}